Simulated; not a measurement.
{"material": "amorphous Si₆₁Y₃₉ oxide", "family": "silicate, aluminate and oxynitride glasses", "design": {"Al": 0, "Mg": 0, "Sr": 0, "La": 0, "Y": 39, "Sc": 0, "Ta": 0, "Ti": 0, "nitrogen": 0}, "nominal_atomic_percent": {"Si": 21.75, "Y": 13.9, "O": 64.35}, "method": "One small cell of this glass, which a learned potential quenched from the melt. r²SCAN in the DFT code relaxed the atoms without spin, in a cell whose volume the potential had set, and HSE06 was run on the result. A gap lies between a cell's highest filled and lowest empty levels at Γ, so tail and defect states count. The formation energy is from the elements' crystals and O₂ and N₂ molecules, with no correction. The quench is many orders of magnitude faster than any real melt's, and the glass has no hydrogen or pores, so a deposited film may be denser or lighter. This composition may crystallise or unmix when it is really melted.", "check_against_measurements": "None of these values has been checked against measurements.", "atoms_in_the_cell": {"O": 52, "Si": 17, "Y": 12}, "shows_crystalline_order": false, "formation_energy_ev_per_atom": -3.276, "r2scan_gap_ev": 4.99, "hse06_gap_ev": 6.056, "relaxation": {"converged": true, "steps": 6, "energy_change_ev": -0.104, "largest_force_left_ev_per_angstrom": 0.057}, "structure_from_the_learned_potential": {"cubic_cell_side_angstrom": 10.407, "positions_angstrom": {"O": [[9.957, 3.04, 7.933], [6.185, 2.129, 7.275], [4.413, 5.384, 3.174], [0.2, 5.29, 9.447], [4.631, 9.53, 2.267], [6.709, 4.526, 6.292], [6.33, 4.235, 0.149], [2.815, 7.976, 1.199], [9.575, 6.074, 4.391], [7.176, 5.189, 2.907], [2.154, 4.984, 6.714], [5.848, 7.207, 4.273], [5.757, 1.704, 9.839], [5.508, 7.674, 7.773], [5.736, 7.087, 1.753], [4.326, 4.752, 8.354], [8.212, 4.652, 8.978], [7.151, 6.882, 10.063], [0.498, 9.872, 1.967], [2.116, 7.181, 8.285], [3.078, 0.174, 0.312], [8.13, 1.151, 8.851], [0.197, 8.924, 9.567], [0.593, 7.324, 6.332], [2.41, 2.785, 7.999], [2.339, 0.563, 6.048], [8.28, 7.434, 6.349], [1.336, 3.197, 4.163], [1.204, 5.332, 2.756], [3.86, 1.468, 3.939], [7.508, 10.268, 4.952], [7.369, 9.189, 1.01], [4.643, 9.687, 5.012], [5.038, 8.684, 10.215], [10.388, 1.475, 10.031], [6.339, 2.609, 4.644], [10.152, 9.99, 4.506], [3.059, 7.3, 5.685], [9.641, 5.177, 6.773], [3.855, 3.262, 0.537], [8.351, 0.797, 2.764], [5.644, 2.4, 2.012], [3.493, 9.55, 8.234], [0.932, 7.763, 3.499], [0.024, 0.655, 7.481], [2.351, 9.69, 3.874], [9.266, 1.992, 5.047], [6.113, 10.077, 8.156], [4.195, 3.423, 6.098], [9.501, 3.851, 2.543], [1.588, 2.972, 1.669], [9.708, 6.731, 1.644]], "Si": [[0.696, 3.723, 2.764], [4.924, 8.973, 8.521], [8.831, 0.587, 4.309], [3.745, 9.289, 0.945], [5.874, 6.104, 3.072], [3.316, 3.994, 7.395], [0.069, 6.468, 3.038], [5.82, 3.176, 6.072], [2.099, 6.623, 6.759], [6.446, 7.968, 0.594], [3.332, 0.237, 4.83], [9.574, 6.611, 5.985], [9.693, 1.549, 8.584], [5.448, 2.946, 0.487], [6.522, 1.205, 8.527], [9.669, 4.628, 8.335], [0.812, 9.402, 3.432]], "Y": [[3.642, 7.759, 3.652], [6.473, 8.548, 5.871], [3.616, 3.336, 2.842], [1.113, 7.177, 10.296], [9.299, 10.155, 0.686], [2.215, 2.037, 10.179], [8.179, 3.894, 4.426], [8.242, 5.134, 0.816], [6.284, 5.568, 8.39], [0.958, 2.282, 6.115], [1.439, 9.362, 7.708], [5.998, 0.656, 3.284]]}}, "structure_relaxed_by_dft": {"cubic_cell_side_angstrom": 10.407, "positions_angstrom": {"O": [[9.977, 3.055, 7.931], [6.164, 2.106, 7.239], [4.431, 5.43, 3.149], [0.102, 5.341, 9.435], [4.692, 9.497, 2.288], [6.666, 4.53, 6.322], [6.287, 4.296, 0.169], [2.838, 7.979, 1.234], [9.571, 6.066, 4.396], [7.182, 5.181, 2.916], [2.131, 4.949, 6.756], [5.863, 7.222, 4.274], [5.782, 1.75, 9.824], [5.475, 7.678, 7.755], [5.829, 7.092, 1.737], [4.302, 4.709, 8.37], [8.15, 4.562, 8.973], [7.205, 6.914, 10.026], [0.478, 9.75, 1.926], [2.152, 7.169, 8.309], [3.116, 0.192, 0.392], [8.131, 1.16, 8.808], [0.238, 8.936, 9.545], [0.596, 7.274, 6.38], [2.421, 2.734, 8.014], [2.326, 0.541, 6.009], [8.31, 7.5, 6.302], [1.287, 3.19, 4.196], [1.218, 5.321, 2.786], [3.868, 1.468, 3.917], [7.515, 10.263, 4.904], [7.365, 9.245, 0.944], [4.626, 9.676, 5.017], [5.033, 8.668, 10.215], [10.358, 1.512, 10.042], [6.338, 2.632, 4.639], [10.182, 10.027, 4.47], [3.06, 7.258, 5.716], [9.546, 5.172, 6.764], [3.858, 3.256, 0.542], [8.405, 0.815, 2.737], [5.674, 2.42, 1.994], [3.474, 9.564, 8.254], [0.934, 7.747, 3.564], [0.042, 0.658, 7.501], [2.365, 9.703, 3.799], [9.241, 1.998, 5.047], [6.094, 10.078, 8.166], [4.171, 3.408, 6.088], [9.499, 3.842, 2.537], [1.603, 2.977, 1.693], [9.739, 6.729, 1.661]], "Si": [[0.689, 3.718, 2.785], [4.9, 8.975, 8.529], [8.843, 0.596, 4.289], [3.771, 9.284, 0.985], [5.899, 6.132, 3.059], [3.307, 3.953, 7.405], [0.083, 6.459, 3.059], [5.799, 3.18, 6.065], [2.11, 6.585, 6.799], [6.477, 7.995, 0.564], [3.328, 0.23, 4.793], [9.569, 6.613, 5.983], [9.692, 1.571, 8.58], [5.453, 2.969, 0.48], [6.519, 1.211, 8.505], [9.602, 4.624, 8.323], [0.819, 9.378, 3.408]], "Y": [[3.646, 7.739, 3.686], [6.478, 8.571, 5.88], [3.649, 3.354, 2.834], [1.107, 7.194, 10.312], [9.288, 10.214, 0.706], [2.224, 2.022, 10.202], [8.168, 3.909, 4.455], [8.252, 5.154, 0.8], [6.24, 5.561, 8.424], [0.96, 2.247, 6.123], [1.418, 9.313, 7.681], [6.007, 0.663, 3.261]]}}, "run_times": ["a learned potential's quench at 7 K/ps in LAMMPS, 4 melts to a run, 4 runs (401 atoms): 2,940 to 3,032 s each on 4 vCPUs (Intel Xeon).", "a learned potential's quench of 6 small cells in LAMMPS (84 atoms): 239 s on 4 vCPUs (AMD EPYC).", "r²SCAN relaxation, 6 runs (76 to 84 atoms): 19 to 75 s each on 16 vCPUs (AMD EPYC, Intel Xeon).", "r²SCAN single point, 6 runs (76 to 84 atoms): 7 to 18 s each on 16 vCPUs (AMD EPYC, Intel Xeon).", "HSE06 single point, 6 runs (76 to 84 atoms): 10 to 42 s each on 16 vCPUs (AMD EPYC, Intel Xeon)."]}